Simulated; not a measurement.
{"material": "P4₂/mnm IrO₂(100) on P-43m Cu₃VS₄(110)", "family": "metals on semiconductors and insulators", "design": {"substrate": "Cu3VS4", "film": "IrO2", "fit": 1}, "method": "One abrupt interface between two stoichiometric slabs in vacuum, at 0 K, with the film strained to the substrate. Indices are on the axes of each space group's standard setting. Each crystal was relaxed beforehand in r²SCAN+rVV10 in VASP. The learned potential PET-MAD ranked its faces and endings, and with D3 chose the arrangement, and but for magnetic metals and some other magnets set the film's thinning and inner displacements and each slab's far face, which DFT holds as they are. r²SCAN+rVV10 in our DFT code (PAW, 480 eV, dipole correction) relaxed up to 6 Å on each side of the interface, and the same atoms of each slab alone, for up to three pairs of endings. The values are those of the pair with the highest work of separation less the cost of its two cuts, which is the potential's less what the bare slabs gain in DFT. Band edges are those of the unstrained bulk crystals in HSE06, plus any spin–orbit shift from r²SCAN in VASP, lined up by the atoms' potentials in each slab's middle, and followed to the interface along any field there.", "check_against_measurements": {"summary": "The barriers were compared with published measurements on 249 pairs, whatever face was measured and with a pair's two barriers related by its measured gap, and were 0.45 eV off for electrons and 0.53 for holes (root mean square), with the largest misses on wide gaps. Their differences between two substrates under one metal beat predicting none, though for electrons only narrowly without the gaps of over 5 eV, but those between two metals on one substrate didn't: they were 0.44 eV off against 0.38, though 70% of those measured at 0.2 eV or more had the right sign. The works were compared with those of 62 pairs, mostly from liquid drops on ceramics or glass and then raised by 28% (the median by which the solid metals' calculated surface energies exceed their liquids' measured surface tensions), and were 0.76 J/m² too high on average, most of all on nitrides, SiC and diamond, and their differences were worse than predicting none (1.04 against 0.54 J/m²). The dipole is unchecked. Where two metals' barriers were calculated to differ by 0.65 eV or more, the measured difference was typically a third of that, so a ranking of metals is the calculation's, and may not hold in real contacts. The 25 electron barriers that were calculated at 0.6 eV or less, with 1.5 eV or more for holes, were 0.5 eV too low on average. About a fifth of the library was added after this comparison: most of its magnets, ordered alloys and semimetals, every crystal of over 24 atoms, and those with Pr, Nd or a noble gas. Eleven electron barriers with those metals, seven of them Cr's, were then 0.77 eV off, or 0.43 without Cr on BN, which was 2.2 eV too low. Three more were stopped unfinished.", "properties": {"electron barrier": {"bar": "missed, with an error in a change of substrate of 0.63 eV, against a bar of 0.40 and 1.31 for predicting no change", "least_change_taken_as_resolved": "0.65 eV"}, "hole barrier": {"bar": "missed, with an error in a change of substrate of 0.80 eV, against a bar of 0.40 and 1.71 for predicting no change", "least_change_taken_as_resolved": "0.8 eV"}}, "failed": {"a barrier's change between two metals on one substrate": "an error of 0.44 eV, against a bar of 0.40 and 0.38 for predicting no change", "work of separation": "an error in a change of 1.04 J/m², against a bar of 0.45 and 0.54 for predicting no change"}}, "known_limit": "Against measurements of liquid metals on crystals with a gap, this method's works of separation did worse than predicting no change. They are those of ideal, clean faces, and can be many times the measured ones, above all on diamond, SiC and nitrides.", "warnings": ["Nothing tests how far the two crystals would react in time, or whether this interface could be grown. Other faces, endings or oxygen contents can give very different values."], "caution": "Some of these results are doubtful; see the notes after them.", "substrate": {"formula": "Cu3VS4", "space_group": "P-43m", "lattice_lengths_A": [5.342, 5.342, 5.342], "face": "(110)", "cells_in_the_ending": 1, "outer_planes_before_relaxing": "CuS, CuVS₂ at 1.9 Å (the cut goes through a plane of Cu₂S₂, and leaves it partly filled, with CuS)", "on_the_relaxed_bare_face": "each element's outermost atom lies at a depth of 0.0 Å for S, 0.3 Å for Cu and 1.8 Å for V", "hse06_gap_eV": 2.0, "r2scan_rvv10_gap_without_spin_orbit_coupling_eV": 1.19, "spin_orbit_coupling_included": true, "bare_ionisation_energy_eV": 5.3, "bare_electron_affinity_eV": 3.3}, "film": {"formula": "IrO2", "space_group": "P4_2/mnm", "lattice_lengths_A": [4.47, 4.47, 3.159], "face": "(100)", "cells_in_the_ending": 1, "outer_planes_before_relaxing": "O, Ir at 0.9 Å, O at 1.7 Å, O at 2.2 Å", "on_the_relaxed_bare_face": "each element's outermost atom lies at a depth of 0.0 Å for O and 0.9 Å for Ir", "note": "The lattice lengths are the unstrained crystal's, and the bare levels the strained film's.", "bare_work_function_eV": 6.08}, "fit": "3 cells of IrO₂(100) on 1 of Cu₃VS₄(110), with [01-1] along [001], in 40.4 Å² and 102 atoms; the film is strained by −2.4% and −2.4% in the plane and +3.2% along its normal", "values": {"electron_barrier_eV": 1.21, "hole_barrier_eV": 0.8, "work_of_separation_J_per_m2": 1.36, "shortest_distance_across_A": 1.91, "interface_dipole_eV": 1.57}, "standard_errors": {}, "definitions": {"electron_barrier_eV": "The substrate's conduction edge less the Fermi level.", "hole_barrier_eV": "The Fermi level less the substrate's valence edge.", "work_of_separation_J_per_m2": "The energy to part the interface into two relaxed slabs, with the film still strained.", "shortest_distance_across_A": "The shortest distance between an atom of the substrate and one of the film.", "interface_dipole_eV": "How far joining raises the film's levels against the substrate's, from where a common vacuum level puts them."}, "search": ["the learned potential PET-MAD, with D3's dispersion, relaxed 32 placings, and has a work of separation of 1.24 J/m² for this one", "Cu₃VS₄ ends, before relaxing and in one cell of its face, in CuS, CuVS₂ at 1.9 Å (the cut goes through a plane of Cu₂S₂, and leaves it partly filled, with CuS)", "IrO₂ ends, before relaxing and in one cell of its face, in O, Ir at 0.9 Å, O at 1.7 Å, O at 2.2 Å"], "other_endings": [], "bonding": "shortest distance across 1.91 Å (O–Cu, the film's atom first); contacts within 1.17 times their covalent radii and 0.7 Å of both atoms' shortest: O–Cu 2.5 per nm² at 1.91 Å, Ir–S 2.5 per nm² at 2.30 Å", "structure": {"cell_A": [[5.342, 0.0, 0.0], [0.0, 7.555, 0.0], [0.0, 0.0, 50.4]], "symbols": "Cu S Cu V S S S Cu Cu S Cu V S S S Cu Cu S Cu V S S S Cu Cu S Cu V S S S Cu Cu S Cu V S S S Cu Cu S Cu V S S S Cu O Ir O O Ir O O Ir O O Ir O O Ir O O Ir O O Ir O O Ir O O Ir O O Ir O O Ir O O Ir O O Ir O O Ir O O Ir O O Ir O O Ir O O Ir O", "substrate_atoms": 48, "positions_from_the_learned_potential_A": [[2.9, 1.99, 7.09], [3.96, 0.12, 6.73], [5.34, 0.02, 8.54], [2.67, 7.54, 8.53], [1.36, 1.86, 8.62], [1.43, 5.79, 8.5], [3.94, 7.52, 10.34], [2.63, 5.66, 10.43], [2.69, 1.87, 10.46], [3.94, 3.78, 10.54], [0.0, 3.78, 12.34], [2.67, 3.78, 12.34], [1.4, 5.58, 12.34], [1.4, 1.98, 12.34], [3.95, 3.78, 14.14], [2.67, 1.89, 14.23], [2.67, 5.67, 14.23], [3.95, 0.0, 14.32], [0.0, 0.0, 16.12], [2.67, 0.0, 16.12], [1.4, 1.8, 16.12], [1.4, 5.75, 16.12], [3.95, 0.0, 17.92], [2.67, 5.67, 18.01], [2.67, 1.89, 18.01], [3.95, 3.78, 18.09], [0.0, 3.78, 19.9], [2.67, 3.78, 19.9], [1.4, 5.58, 19.9], [1.4, 1.98, 19.9], [3.95, 3.78, 21.7], [2.67, 1.89, 21.78], [2.67, 5.67, 21.78], [3.95, 0.0, 21.87], [0.0, 7.54, 23.67], [2.67, 0.01, 23.67], [1.38, 1.8, 23.64], [1.41, 5.76, 23.71], [3.95, 0.05, 25.47], [2.66, 5.75, 25.65], [2.66, 1.94, 25.5], [3.93, 3.84, 25.65], [0.02, 3.79, 27.41], [2.63, 3.73, 27.42], [1.47, 5.64, 27.62], [1.39, 2.0, 27.37], [3.92, 3.53, 29.16], [3.15, 5.69, 29.11], [2.21, 6.31, 43.67], [3.55, 5.36, 42.65], [3.43, 7.17, 41.8], [2.57, 4.68, 41.14], [0.91, 5.39, 40.33], [4.62, 6.12, 39.48], [1.95, 6.13, 38.85], [3.58, 5.39, 38.01], [3.42, 7.17, 37.17], [2.53, 4.66, 36.54], [0.9, 5.39, 35.7], [4.61, 6.12, 34.86], [1.93, 6.12, 34.22], [3.57, 5.39, 33.37], [3.46, 7.2, 32.63], [2.56, 4.67, 31.86], [0.89, 5.37, 31.04], [4.66, 6.28, 30.09], [3.99, 3.79, 43.67], [5.33, 2.84, 42.65], [5.21, 4.65, 41.8], [4.36, 2.16, 41.14], [2.69, 2.87, 40.33], [1.05, 3.61, 39.48], [3.73, 3.61, 38.85], [0.01, 2.87, 38.01], [5.2, 4.65, 37.17], [4.31, 2.14, 36.54], [2.69, 2.88, 35.7], [1.06, 3.61, 34.85], [3.72, 3.6, 34.21], [0.03, 2.88, 33.38], [5.23, 4.68, 32.56], [4.34, 2.15, 31.92], [2.72, 2.85, 31.02], [1.14, 3.65, 30.18], [0.43, 1.27, 43.67], [1.77, 0.33, 42.65], [1.65, 2.14, 41.8], [0.79, 7.2, 41.14], [4.47, 0.35, 40.33], [2.84, 1.09, 39.48], [0.17, 1.09, 38.85], [1.8, 0.35, 38.01], [1.64, 2.14, 37.17], [0.75, 7.18, 36.54], [4.46, 0.36, 35.7], [2.83, 1.09, 34.87], [0.16, 1.09, 34.22], [1.79, 0.36, 33.38], [1.67, 2.15, 32.54], [0.79, 7.19, 31.87], [4.42, 0.34, 31.14], [2.91, 1.06, 30.2]], "relaxed_positions_A": [[2.9, 1.99, 7.09], [3.96, 0.12, 6.73], [5.34, 0.02, 8.54], [2.67, 7.54, 8.53], [1.36, 1.86, 8.62], [1.43, 5.79, 8.5], [3.94, 7.52, 10.34], [2.63, 5.66, 10.43], [2.69, 1.87, 10.46], [3.94, 3.78, 10.54], [0.0, 3.78, 12.34], [2.67, 3.78, 12.34], [1.4, 5.58, 12.34], [1.4, 1.98, 12.34], [3.95, 3.78, 14.14], [2.67, 1.89, 14.23], [2.67, 5.67, 14.23], [3.95, 0.0, 14.32], [0.0, 0.0, 16.12], [2.67, 0.0, 16.12], [1.4, 1.8, 16.12], [1.4, 5.75, 16.12], [3.95, 0.0, 17.92], [2.67, 5.67, 18.01], [2.67, 1.89, 18.01], [3.95, 3.78, 18.09], [0.0, 3.78, 19.9], [2.67, 3.78, 19.9], [1.4, 5.58, 19.9], [1.4, 1.98, 19.9], [3.95, 3.78, 21.7], [2.67, 1.89, 21.78], [2.67, 5.67, 21.78], [3.95, 0.0, 21.87], [-0.0, 7.55, 23.67], [2.67, 0.02, 23.67], [1.38, 1.81, 23.64], [1.41, 5.77, 23.72], [3.95, 0.07, 25.48], [2.64, 5.78, 25.67], [2.65, 1.94, 25.51], [3.9, 3.86, 25.63], [0.01, 3.8, 27.35], [2.61, 3.74, 27.42], [1.44, 5.66, 27.65], [1.36, 2.0, 27.35], [3.93, 3.56, 29.12], [3.06, 5.7, 29.17], [2.22, 6.3, 43.63], [3.56, 5.36, 42.61], [3.44, 7.17, 41.76], [2.58, 4.67, 41.1], [0.92, 5.38, 40.29], [4.63, 6.12, 39.44], [1.96, 6.12, 38.81], [3.59, 5.38, 37.97], [3.43, 7.16, 37.13], [2.54, 4.65, 36.5], [0.92, 5.39, 35.65], [4.63, 6.12, 34.81], [1.96, 6.12, 34.18], [3.59, 5.38, 33.32], [3.49, 7.2, 32.58], [2.58, 4.67, 31.82], [0.93, 5.37, 30.97], [4.64, 6.25, 30.09], [4.0, 3.78, 43.63], [5.34, 2.84, 42.61], [5.22, 4.65, 41.76], [4.37, 2.15, 41.1], [2.7, 2.86, 40.29], [1.06, 3.6, 39.44], [3.74, 3.6, 38.81], [0.02, 2.86, 37.97], [5.21, 4.65, 37.13], [4.32, 2.13, 36.5], [2.7, 2.87, 35.65], [1.07, 3.61, 34.81], [3.75, 3.61, 34.18], [0.04, 2.88, 33.33], [5.26, 4.68, 32.52], [4.35, 2.14, 31.89], [2.75, 2.86, 30.97], [1.1, 3.59, 30.21], [0.44, 1.26, 43.63], [1.78, 0.32, 42.61], [1.66, 2.13, 41.76], [0.8, 7.19, 41.1], [4.48, 0.35, 40.29], [2.85, 1.08, 39.44], [0.18, 1.08, 38.81], [1.81, 0.34, 37.97], [1.65, 2.13, 37.13], [0.76, 7.17, 36.5], [4.47, 0.35, 35.65], [2.84, 1.09, 34.82], [0.18, 1.09, 34.18], [1.8, 0.36, 33.33], [1.69, 2.16, 32.53], [0.8, 7.18, 31.82], [4.45, 0.35, 31.1], [2.92, 1.06, 30.2]], "largest_force_eV_per_A": 0.054}, "notes_on_the_results": {"warnings": ["Cu₃VS₄'s bare levels, and so the dipole, are those of its partly filled plane, and may be far from a real surface's. So may the line-up, where the crystals hardly bond."]}, "run_times": ["structure search with the learned potential PET-MAD and D3 (102 atoms): 258 s on 16 vCPUs (AMD EPYC).", "r²SCAN+rVV10 potentials and edges of a bulk crystal in our DFT code (8 atoms): 8 s on 16 vCPUs (AMD EPYC).", "HSE06 band edges of a bulk crystal in our DFT code (8 atoms): 13 s on 16 vCPUs (AMD EPYC).", "r²SCAN+rVV10 relaxation of a slab in our DFT code, 3 runs (48 to 102 atoms): 53 to 424 s each on 16 vCPUs (AMD EPYC, Intel Xeon).", "r²SCAN+rVV10 single point of a slab in our DFT code, 3 runs (48 to 102 atoms): 39 to 198 s each on 16 vCPUs (AMD EPYC, Intel Xeon)."]}